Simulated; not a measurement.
{"formula": "FrRbHgF4", "space_group": "I4mm", "property": "band gap", "method": {"name": "HSE06, without phonons or spin–orbit coupling, but for the values that name the coupling", "program": "dft", "known_error": "In our tests on 150 semiconductors to which it gave 1 to 4 eV, HSE06 missed the measured gap by 0.3 eV on average, and was up to about 1 eV too narrow in ionic ones."}, "notes": ["HSE06's band edges were sought on its k-mesh, at points where the ground state's bands lie at or near their edges, and where its own levels pointed to a narrower gap. So a place that symmetry doesn't fix is usually taken from those bands, and is only rough.", "The change that spin–orbit coupling makes to the gap is from HSE06 made self-consistent with it.", "In our tests on 16 gaps under 4 eV, HSE06 with the coupling was 0.2 eV narrower than measured on average, and it can be 1 eV narrower in an ionic crystal.", "Coordinates of k are in the reciprocal axes of the conventional cell.", "The remaining notes are on the crystal's structure and ground state.", "Nearly all the compounds of Fr from which the hull is built are copies of like elements' compounds, so a missing competing phase is likelier than usual."], "structure": {"cell": {"a": 4.63, "c": 14.317}, "sites": [["Fr", "2a", 0, 0, 0], ["Rb", "2a", 0, 0, 0.2836], ["Hg", "2a", 0, 0, 0.6436], ["F", "2a", 0, 0, 0.4862], ["F", "2a", 0, 0, 0.7992], ["F", "4b", 0, 0.5, 0.1537]], "relaxed_in": "r²SCAN", "starting_structure": "a guess, made by putting other elements into another crystal's structure, with its cell estimated from like compounds, by learned potentials and a fit to DFT's volumes"}, "values": {"band_gap_eV": 3.68, "gap_type": "indirect", "valence_top_at": "zone-boundary point k = (0.5, 0.5, 0)", "conduction_bottom_at": "Γ", "least_direct_gap_eV": 5.11, "least_direct_gap_at": "near k = (0.2, 0, 0)", "band_gap_with_spin_orbit_eV": 3.56, "least_direct_gap_with_spin_orbit_eV": 4.92}, "ground_state": {"method": "r²SCAN", "program": "dft", "energy_above_hull_meV_per_atom": 11, "band_gap_eV": 2.49, "band_gap_with_spin_orbit_eV": 2.38, "magnetic_order": "none"}, "run_times": {"this_property": ["HSE06 single point with band energies, 2 runs (7 atoms): 7 s (32 k-points, bands at 1 k-point) and 10 s (75 k-points, bands at 6 k-points) on 16 vCPUs (AMD EPYC).", "HSE06+SOC single point with band energies (7 atoms, 32 k-points, bands at 1 k-point): 2.1 min on 32 vCPUs (Intel Xeon).", "Together these used 73 vCPU-minutes."]}}